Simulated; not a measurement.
{"solid": "PtF5", "about": "A crystal that was tested as a rival to conductors in their atomic layer deposition. It may be unstable, or no solid at these temperatures. It was relaxed from a database's structure, with no shaking. No other forms were searched, so this needn't be the lowest or the usual one.", "method": "Plane-wave PAW DFT, with no Hubbard U or spin–orbit coupling. rev-vdW-DF2 made the structures, and the other functionals are single points on those. Each energy had a search for lower electronic states, and is extrapolated to no smearing. optB88-vdW is close kin to rev-vdW-DF2, so their agreement shows little, and RPBE has no dispersion, which leaves layered and molecular crystals strained or unbound. Every functional's thermal terms come from rev-vdW-DF2's harmonic phonons (by phonopy), at a fixed volume, with no electronic, magnetic or configurational entropy. Melting, sublimation and other changes of phase are ignored.", "lab_check": "This sort of solid hasn't been checked against measurements here.", "formation_in_eV_an_atom": {"from": "solid Pt and F₂ as an ideal gas at 1 bar", "static_energy": {"rev-vdW-DF2": -1.223, "r²SCAN+rVV10": -1.332, "optB88-vdW": -1.286, "RPBE": -1.088}, "agreement_on_that": "The methods agree on the sign, and range over 0.24 eV an atom, or 20% of their mean.", "enthalpy_at_298_K": {"rev-vdW-DF2": -1.205, "r²SCAN+rVV10": -1.314, "optB88-vdW": -1.269, "RPBE": -1.07}, "free_energy_at_200_°C": {"rev-vdW-DF2": -0.889, "r²SCAN+rVV10": -0.998, "optB88-vdW": -0.952, "RPBE": -0.754}, "free_energy_at_300_°C": {"rev-vdW-DF2": -0.824, "r²SCAN+rVV10": -0.933, "optB88-vdW": -0.888, "RPBE": -0.689}, "free_energy_at_400_°C": {"rev-vdW-DF2": -0.76, "r²SCAN+rVV10": -0.869, "optB88-vdW": -0.824, "RPBE": -0.625}}, "in_rev-vdW-DF2": {"space_group": "P2_1/c (14)", "volume_in_Å³_an_atom": 13.54, "shortest_distances_in_Å": {"F–F": 2.67, "F–Pt": 1.87}, "structure": {"cell": {"a_Å": 5.434, "b_Å": 9.913, "c_Å": 12.266, "alpha": 90.0, "beta": 100.442, "gamma": 90.0}, "fractional_positions": "Pt 0.5002 0.2507 0.0003; Pt 0.4998 0.7507 0.4997; Pt 0.4998 0.7493 0.9997; Pt 0.5002 0.2493 0.5003; Pt 0.8055 0.0000 0.2010; Pt 0.1945 0.5000 0.2990; Pt 0.1945 0.0000 0.7990; Pt 0.8055 0.5000 0.7010; F 0.6042 0.8308 0.1535; F 0.3958 0.3308 0.3465; F 0.3958 0.1692 0.8465; F 0.6042 0.6692 0.6535; F 0.9920 0.1549 0.2480; F 0.0080 0.6549 0.2520; F 0.0080 0.8451 0.7520; F 0.9920 0.3451 0.7480; F 0.3105 0.4034 0.9506; F 0.6895 0.9034 0.5494; F 0.6895 0.5966 0.0494; F 0.3105 0.0966 0.4506; F 0.5986 0.3287 0.1410; F 0.4014 0.8287 0.3590; F 0.4014 0.6713 0.8590; F 0.5986 0.1713 0.6410; F 0.2204 0.3321 0.5444; F 0.7796 0.8321 0.9556; F 0.7796 0.6679 0.4556; F 0.2204 0.1679 0.0444; F 0.7021 0.0818 0.0474; F 0.2979 0.5818 0.4526; F 0.2979 0.9182 0.9526; F 0.7021 0.4182 0.5474; F 0.9149 0.4222 0.3468; F 0.0851 0.9222 0.1532; F 0.0851 0.5778 0.6532; F 0.9149 0.0778 0.8468; F 0.0998 0.0799 0.6590; F 0.9002 0.5799 0.8410; F 0.9002 0.9201 0.3410; F 0.0998 0.4201 0.1590; F 0.5176 0.0755 0.2428; F 0.4824 0.5755 0.2572; F 0.4824 0.9245 0.7572; F 0.5176 0.4245 0.7428; F 0.7837 0.3235 0.9530; F 0.2163 0.8235 0.5470; F 0.2163 0.6765 0.0470; F 0.7837 0.1765 0.4530"}, "phonons": {"atoms_in_the_supercell": 96, "highest_in_cm⁻¹_with_no_LO–TO_splitting": 656, "zero_point_energy_in_eV_an_atom": 0.055, "entropy_at_298_K_in_J/K_a_mole_of_formula_units": 159.0}}, "moments_in_μB": {"rev-vdW-DF2": {"largest_on_an_atom": 0.43, "net_a_formula_unit": 1.0}, "r²SCAN+rVV10": {"largest_on_an_atom": 0.45, "net_a_formula_unit": 1.0}, "optB88-vdW": {"largest_on_an_atom": 0.43, "net_a_formula_unit": 1.0}, "RPBE": {"largest_on_an_atom": 0.43, "net_a_formula_unit": 1.0}}, "doubts": ["Only collinear magnetic orders that fit this cell were searched. Without a U these functionals describe such a salt's open d shells poorly."], "run_times": ["rev-vdW-DF2 relaxation of a crystal, 2 runs (48 atoms): 18 to 27 s each on 16 vCPUs (AMD EPYC).", "rev-vdW-DF2 single point, with a search for lower electronic states, 2 runs (48 atoms): 94 to 179 s each on 16 vCPUs (AMD EPYC).", "r²SCAN+rVV10 single point, with a search for lower electronic states (48 atoms): 191 s on 16 vCPUs (AMD EPYC).", "optB88-vdW single point, with a search for lower electronic states (48 atoms): 122 s on 16 vCPUs (AMD EPYC).", "RPBE single point, with a search for lower electronic states (48 atoms): 70 s on 16 vCPUs (AMD EPYC).", "rev-vdW-DF2 forces for phonopy's finite displacements, in the DFT code (96 atoms): 1,329 s on 16 vCPUs (AMD EPYC)."]}